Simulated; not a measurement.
{"series": "Core-level shifts of the host's atoms around a guest on a site of Si next to an interstitial Si in silicon", "what_changes": "the guest and the charge, and with them at times the shape or the kind of site", "about": "These values are gathered from the members' own records, and the series may have further members that aren't given here. A pair of members is compared in the methods that have both. The methods disagree on it if two put it in opposite orders, each by more than any stated margin, and it's otherwise too close to tell if one is within that margin. Signs are counted likewise. A percentage is null where the mean size is within the margin. Agreement between methods doesn't show that they're right.", "quantities": [{"quantity": "the Si 2p shift of the defect's own Si, or else of the one whose bonds it changes most, or if our count of bonds finds none, of the one within 5.5 Å that has the largest initial-state shift, against its own site in the perfect crystal (or, if it's on none, the mean of the sites), in eV", "methods_and_checks": ["Each is a ΔSCF shift in VASP, with a whole core hole, on r²SCAN's structure in a cell of 216 sites, and is positive for a higher binding energy. A small v is a vacancy. This method missed its lab check: r²SCAN's shifts of hosts' atoms were a mean 56% off those measured for the same bonds at surfaces, at interfaces and in films, mostly too large at charged defects and too small at neutral ones, and its shifts of guests were 89% off. That of Si–H in silicon had the wrong sign, and no metal's line was checked. In our tests on a few gas molecules, the frozen core of this PAW file for Si made Si 2p shifts about 10% larger than all-electron ΔSCF's in PySCF with bonds to F or Cl, and about 20% with bonds to O. With one k-point, atoms that should be alike beside a deep defect in silicon can differ in their places and shifts, and the most shifted of them is the one given. "], "members": [{"member": "Au_Si–Si_i(-1)", "note": "The Si is part of the defect itself, on no site of Si's own or sharing one, and has 1 Au at 2.33 Å and 6 Si at 2.52 to 2.61 Å.", "r²SCAN": -0.24, "HSE06": -0.24, "PBEsol": -0.22}, {"member": "Bi_Si–Si_i(+1)", "note": "The Si is part of the defect itself, on no site of Si's own or sharing one, and has 6 Si at 2.44 to 3.01 Å and 1 Bi at 2.62 Å.", "r²SCAN": 0.69, "HSE06": 0.75, "PBEsol": 0.67}, {"member": "Bi_Si–Si_i(-1)", "note": "The Si is part of the defect itself, on no site of Si's own or sharing one, and has 3 Si at 2.28 to 2.34 Å and 1 Bi at 2.52 Å.", "r²SCAN": -0.73, "HSE06": -0.76, "PBEsol": -0.64}, {"member": "Ge_Si–Si_i(+2)", "note": "The Si is part of the defect itself, on no site of Si's own or sharing one, and has 9 Si at 2.46 to 2.78 Å and 1 Ge at 2.80 Å.", "r²SCAN": 1.92, "HSE06": 2.14, "PBEsol": 1.74}, {"member": "In_Si–Si_i(+1)", "note": "The Si is part of the defect itself, on no site of Si's own or sharing one, and has 1 In at 2.49 Å and 9 Si at 2.59 to 3.00 Å.", "r²SCAN": 1.07, "HSE06": 1.18, "PBEsol": 0.98}, {"member": "Sn_Si–Si_i(+2)", "note": "The Si is part of the defect itself, on no site of Si's own or sharing one, and has 9 Si at 2.47 to 2.83 Å and 1 Sn at 2.84 Å.", "r²SCAN": 1.87, "HSE06": 2.08, "PBEsol": 1.7}], "agreement": {"margin": 0.1, "all methods": {"on_each_member's_sign": {"agree": 6, "disagree": 0}, "on_each_pair's_order": {"agree": 14, "disagree": 0, "too_close_to_tell": 1}}, "HSE06 against r²SCAN": {"on_each_member's_sign": {"agree": 6, "disagree": 0}, "on_each_pair's_order": {"agree": 14, "disagree": 0, "too_close_to_tell": 1}, "mean_difference": 0.095, "mean_absolute_difference_as_percent_of_the_mean_size": 9.7, "mean_absolute_difference_in_changes_between_members_as_percent_of_their_mean_size": 9.7}, "PBEsol against r²SCAN": {"on_each_member's_sign": {"agree": 6, "disagree": 0}, "on_each_pair's_order": {"agree": 14, "disagree": 0, "too_close_to_tell": 1}, "mean_difference": -0.0583, "mean_absolute_difference_as_percent_of_the_mean_size": 8.7, "mean_absolute_difference_in_changes_between_members_as_percent_of_their_mean_size": 10.0}}}]}